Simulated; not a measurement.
{"series": "Clusters of 3 atoms on chlorinated monoclinic HfO₂(-111), with 2.3 terminal Cl and 6.9 bridging Cl per nm²", "what_changes": "the metal", "about": "These values are gathered from the members' own records, and the series may have further members that aren't given here. A pair of members is compared in the methods that have both. The methods disagree on it if two put it in opposite orders, each by more than any stated margin, and it's otherwise too close to tell if one is within that margin. Signs are counted likewise. A percentage is null where the mean size is within the margin. Agreement between methods doesn't show that they're right.", "quantities": [{"quantity": "energy per atom over the bulk metal, in eV", "methods_and_checks": ["Slab DFT in our DFT code, on the lowest flat and heaped clusters that a search with learned potentials and DFT found. Each semilocal method relaxed those, and any hybrid's or VASP's values are single points. A positive binding is a gain. One that breaks or much stretches a bond of the slab counts as reacted, and is used only where no other was found, or where most clusters react. A cluster is heaped if an atom sits on top of others, or stands over 1.2 Å above one and clearly further from the slab, so an upright one counts. Any other is called flat, and can be tilted, puckered or even three-dimensional. Either may be a saddle. This method missed our own marks against measurements. In r²SCAN+rVV10, dimers' binding on metals had a median error of 47% (0.09 eV; always guessing the measured median gives 34%), too strong in 6 of 14, with the right sign in 10 of 11 changes over 0.1 eV. Lone atoms' binding, nearly all on metals, had a median error of 26% (0.53 eV; always guessing the measured median gives 15%), too strong in 21 of 26, with the right sign in 48 of 62 changes over 0.1 eV. Whether the flat cluster of six is the lower gave the observed wetting in 50 of 59 pairs, and wrongly said 'wets' in 9 and 'does not wet' in 0, while guessing that metals alone are wetted gets 50. No nitride, silica or passivated face was among these. The search can miss a form's lowest cluster, and the slab, its mesh or a sheet's cell can be too small. A search of twice the effort from another seed, on 25 random pairs whose surface mostly stays intact, ended over 0.1 eV lower for 8 of 129 structures and as much higher for 1 (by at most 1.2 eV, or 11% of that one's binding against free atoms). It found 6 forms that the first hadn't, and missed 3. With a denser mesh (and a metal one layer thicker) or a wider sheet, the binding per atom of 12 clusters of four against free atoms moved by at most 0.09 eV (2%). Heaped less flat moved by at most 0.11 eV (10% of its mean size), but for one case whose new search missed the lowest heap, by 2.0 eV."], "members": [{"member": "Co", "note": "The surface reacts, and a lower structure may well have been missed.", "r²SCAN+rVV10": 1.79, "PBEsol": 1.83, "rev-vdW-DF2": 1.89}, {"member": "Cu", "note": "The surface reacts, and a lower structure may well have been missed.", "r²SCAN+rVV10": 1.54, "PBEsol": 1.46, "rev-vdW-DF2": 1.38}, {"member": "Ir", "note": "The surface reacts, and a lower structure may well have been missed.", "r²SCAN+rVV10": 2.35, "PBEsol": 2.26, "rev-vdW-DF2": 2.25}, {"member": "Mo", "note": "The surface reacts, and a lower structure may well have been missed.", "r²SCAN+rVV10": 2.36, "PBEsol": 2.21, "rev-vdW-DF2": 2.22}, {"member": "Rh", "note": "The surface reacts, and a lower structure may well have been missed.", "r²SCAN+rVV10": 1.64, "PBEsol": 1.64, "rev-vdW-DF2": 1.67}, {"member": "Ru", "note": "The surface reacts, and a lower structure may well have been missed.", "r²SCAN+rVV10": 2.55, "PBEsol": 2.45, "rev-vdW-DF2": 2.48}, {"member": "W", "note": "The surface reacts, and a lower structure may well have been missed.", "r²SCAN+rVV10": 3.5, "PBEsol": 3.3, "rev-vdW-DF2": 3.22}], "agreement": {"margin": 0.04, "all methods": {"on_each_member's_sign": {"agree": 7, "disagree": 0}, "on_each_pair's_order": {"agree": 20, "disagree": 0, "too_close_to_tell": 1}}, "PBEsol against r²SCAN+rVV10": {"on_each_member's_sign": {"agree": 7, "disagree": 0}, "on_each_pair's_order": {"agree": 20, "disagree": 0, "too_close_to_tell": 1}, "mean_difference": -0.0829, "mean_absolute_difference_as_percent_of_the_mean_size": 4.2, "mean_absolute_difference_in_changes_between_members_as_percent_of_their_mean_size": 12.6}, "rev-vdW-DF2 against r²SCAN+rVV10": {"on_each_member's_sign": {"agree": 7, "disagree": 0}, "on_each_pair's_order": {"agree": 20, "disagree": 0, "too_close_to_tell": 1}, "mean_difference": -0.0886, "mean_absolute_difference_as_percent_of_the_mean_size": 5.6, "mean_absolute_difference_in_changes_between_members_as_percent_of_their_mean_size": 19.2}}}, {"quantity": "binding per atom, against lone adatoms, in eV", "methods_and_checks": ["Slab DFT in our DFT code, on the lowest flat and heaped clusters that a search with learned potentials and DFT found. Each semilocal method relaxed those, and any hybrid's or VASP's values are single points. A positive binding is a gain. One that breaks or much stretches a bond of the slab counts as reacted, and is used only where no other was found, or where most clusters react. A cluster is heaped if an atom sits on top of others, or stands over 1.2 Å above one and clearly further from the slab, so an upright one counts. Any other is called flat, and can be tilted, puckered or even three-dimensional. Either may be a saddle. This method missed our own marks against measurements. In r²SCAN+rVV10, dimers' binding on metals had a median error of 47% (0.09 eV; always guessing the measured median gives 34%), too strong in 6 of 14, with the right sign in 10 of 11 changes over 0.1 eV. Lone atoms' binding, nearly all on metals, had a median error of 26% (0.53 eV; always guessing the measured median gives 15%), too strong in 21 of 26, with the right sign in 48 of 62 changes over 0.1 eV. Whether the flat cluster of six is the lower gave the observed wetting in 50 of 59 pairs, and wrongly said 'wets' in 9 and 'does not wet' in 0, while guessing that metals alone are wetted gets 50. No nitride, silica or passivated face was among these. The search can miss a form's lowest cluster, and the slab, its mesh or a sheet's cell can be too small. A search of twice the effort from another seed, on 25 random pairs whose surface mostly stays intact, ended over 0.1 eV lower for 8 of 129 structures and as much higher for 1 (by at most 1.2 eV, or 11% of that one's binding against free atoms). It found 6 forms that the first hadn't, and missed 3. With a denser mesh (and a metal one layer thicker) or a wider sheet, the binding per atom of 12 clusters of four against free atoms moved by at most 0.09 eV (2%). Heaped less flat moved by at most 0.11 eV (10% of its mean size), but for one case whose new search missed the lowest heap, by 2.0 eV."], "members": [{"member": "Mo", "note": "The surface reacts, and a lower structure may well have been missed.", "r²SCAN+rVV10": 1.61, "PBEsol": 1.59, "rev-vdW-DF2": 1.53}, {"member": "W", "note": "The surface reacts, and a lower structure may well have been missed.", "r²SCAN+rVV10": 1.38, "PBEsol": 1.27, "rev-vdW-DF2": 1.35}], "agreement": {"margin": 0.04, "all methods": {"on_each_member's_sign": {"agree": 2, "disagree": 0}, "on_each_pair's_order": {"agree": 1, "disagree": 0}}, "PBEsol against r²SCAN+rVV10": {"on_each_member's_sign": {"agree": 2, "disagree": 0}, "on_each_pair's_order": {"agree": 1, "disagree": 0}, "mean_difference": -0.065, "mean_absolute_difference_as_percent_of_the_mean_size": 4.3, "mean_absolute_difference_in_changes_between_members_as_percent_of_their_mean_size": 39.1}, "rev-vdW-DF2 against r²SCAN+rVV10": {"on_each_member's_sign": {"agree": 2, "disagree": 0}, "on_each_pair's_order": {"agree": 1, "disagree": 0}, "mean_difference": -0.055, "mean_absolute_difference_as_percent_of_the_mean_size": 3.7, "mean_absolute_difference_in_changes_between_members_as_percent_of_their_mean_size": 21.7}}}]}